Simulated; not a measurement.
{"formula": "Li3GdAt6", "space_group": "C2", "property": "magnetic ground state among collinear orders", "method": {"name": "r²SCAN+rVV10", "program": "dft", "known_error": "On compounds whose moments are Gd's in our tests, it told rightly whether a magnet has a net moment or is an antiferromagnet in 74 of 88, and gave a net moment to 14 of the 68 antiferromagnets."}, "notes": ["The moments are spins alone, and a site's is that within a sphere whose radius is about 0.4 of its atom's shortest bond.", "The values with spin–orbit coupling rest on a further run, with no atom moved and the spins started along c. All the others leave it out.", "Nearly all the compounds of At from which the hull is built are copies of like elements' compounds, so a missing competing phase is likelier than usual.", "Spin–orbit coupling, left out unless a result names it, is strong in At. In our r²SCAN tests it raised four astatides' formation energies by 0.2 eV per At atom, lowered KAtF₄'s by as much, and narrowed the astatides' gaps by up to 0.9 eV.", "The gap in r²SCAN+rVV10 is typically 20 to 30% too narrow, by our tests.", "With spin–orbit coupling a gap in r²SCAN+rVV10 is usually too narrow, so it needn't be nearer the real one than the gap without."], "caution": "Some of these results are doubtful; see the notes after them.", "values": {"magnetic_order": "ferromagnetic", "kind_of_order_is_decided_in_this_method": false, "net_moment_μB_per_formula_unit": 7.0, "magnetisation_T": 0.23, "site_moments_μB": {"Gd": 7.02}, "with_spin_orbit": {"sizes_of_spin_moments_μB": {"Gd": 6.99}, "net_spin_moment_μB_per_formula_unit": 6.99}, "without_it_on_the_same_k_points": {"sizes_of_spin_moments_μB": {"Gd": 7.02}, "net_spin_moment_μB_per_formula_unit": 7.0}, "list_of_orders": [{"order": "spins opposed in 3/4 of the Gd–Gd pairs at 7.60 Å", "energy_meV_per_magnetic_atom": -0.2}, {"order": "spins opposed in half of the Gd–Gd pairs at 7.60 Å", "energy_meV_per_magnetic_atom": -0.2}, {"order": "spins opposed in 1/4 of the Gd–Gd pairs at 7.60 Å", "energy_meV_per_magnetic_atom": -0.1}, {"order": "parallel spins", "energy_meV_per_magnetic_atom": 0}]}, "structure": {"cell": {"a": 7.596, "b": 13.176, "c": 7.601, "beta": 109.09}, "sites": [["Li", "2a", 0, 0, 0], ["Li", "2a", 0, 0.3458, 0], ["Li", "2b", 0, 0.8275, 0.5], ["Gd", "2a", 0, 0.6761, 0], ["At", "4c", 0.2484, 0.845, 0.2578], ["At", "4c", 0.2413, 0.1782, 0.2492], ["At", "4c", 0.2521, 0.507, 0.2486]], "relaxed_in": "r²SCAN+rVV10", "starting_structure": "a guess, made by putting other elements into another crystal's structure, with its cell estimated from like compounds, by learned potentials and a fit to DFT's volumes"}, "ground_state": {"method": "r²SCAN+rVV10", "program": "dft", "energy_above_hull_meV_per_atom": 2}, "notes_on_the_results": {"notes": ["By their coarse meshes of k-points, the list's energies can be several meV off.", "The magnetic order is undecided, since the lowest states are too close to rank with confidence. One of them has opposed spins and no net moment, and the values are for another. The spins lie 7.6 Å or more apart and hardly couple, so they would be paramagnetic at all but the lowest temperatures.", "No state is clearly lower than this one, of those found from six collinear starts. The list's distances and energies, per Gd, are from rougher runs with fewer k-points, on the structure relaxed from parallel spins. With the full k-points, and relaxed only where that promised a gain, the best other state lies 0.2 meV per Gd lower. That is so slight that parallel spins are shown by convention."]}}